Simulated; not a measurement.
{"series": "Pairs of a vacancy of Si with a defect on a site of Si in 4H-SiC, at the charge -2", "what_changes": "the partner", "about": "These values are gathered from the members' own records, and the series may have further members that aren't given here. A pair of members is compared in the methods that have both. The methods disagree on it if two put it in opposite orders, each by more than any stated margin, and it's otherwise too close to tell if one is within that margin. Signs are counted likewise. A percentage is null where the mean size is within the margin. Agreement between methods doesn't show that they're right.", "quantities": [{"quantity": "the relaxation volume with the Fermi level tied to the valence band's edge, in Å³", "methods_and_checks": ["Plane-wave PAW DFT, from supercells' stresses, with each method on its own lattice. Against measurements, and as a share of their mean size, HSE06 missed the volumes of 12 dopants in Si, Ge, GaAs and diamond by 20% on average, the pressure shifts of 16 levels in Si, Ge, GaAs and InP by 19%, and the traceless dipoles of 6 defects in Si and diamond by 26%, with every clear sign right. Most of those levels' shifts are largely the band's own. No other host was checked, and so no oxide or nitride."], "members": [{"member": "As on a site of Si", "HSE06": 5.9, "DD-r²SCAN": 5.9, "r²SCAN": 5.8}, {"member": "B on a site of Si", "note": "In the search this pair lay above its separated parts at every Fermi level, so it isn't bound, and would last only while they can't move.", "HSE06": -3.5, "DD-r²SCAN": -3.3, "r²SCAN": -3.5}, {"member": "C on a site of Si", "HSE06": -6.1, "DD-r²SCAN": -5.8, "r²SCAN": -6.0}, {"member": "P on a site of Si", "HSE06": 1.6, "DD-r²SCAN": 1.6, "r²SCAN": 1.5}, {"member": "Ti on a site of Si", "HSE06": 8.1, "DD-r²SCAN": 8.1, "r²SCAN": 8.1}, {"member": "vanadium on a site of Si", "HSE06": 4.6, "DD-r²SCAN": 4.8, "r²SCAN": 4.6}], "agreement": {"margin": 0.7, "all methods": {"on_each_member's_sign": {"agree": 6, "disagree": 0}, "on_each_pair's_order": {"agree": 15, "disagree": 0}}, "DD-r²SCAN against HSE06": {"on_each_member's_sign": {"agree": 6, "disagree": 0}, "on_each_pair's_order": {"agree": 15, "disagree": 0}, "mean_difference": 0.117, "mean_absolute_difference_as_percent_of_the_mean_size": 2.3, "mean_absolute_difference_in_changes_between_members_as_percent_of_their_mean_size": 2.3}, "r²SCAN against HSE06": {"on_each_member's_sign": {"agree": 6, "disagree": 0}, "on_each_pair's_order": {"agree": 15, "disagree": 0}, "mean_difference": -0.0167, "mean_absolute_difference_as_percent_of_the_mean_size": 1.0, "mean_absolute_difference_in_changes_between_members_as_percent_of_their_mean_size": 1.3}}}]}